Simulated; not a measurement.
{"series": "Pairs of W on a site of Hf with a defect on a site of O in polar Hf0.5Zr0.5O2 with its cations ordered, at the charge +1", "what_changes": "the partner", "about": "These values are gathered from the members' own records, and the series may have further members that aren't given here. A pair of members is compared in the methods that have both. The methods disagree on it if two put it in opposite orders, each by more than any stated margin, and it's otherwise too close to tell if one is within that margin. Signs are counted likewise. A percentage is null where the mean size is within the margin. Agreement between methods doesn't show that they're right.", "quantities": [{"quantity": "the relaxation volume with the Fermi level tied to the conduction band's edge, in Å³", "methods_and_checks": ["Plane-wave PAW DFT, from supercells' stresses, with each method on its own lattice. Against measurements, and as a share of their mean size, HSE06 missed the volumes of 12 dopants in Si, Ge, GaAs and diamond by 20% on average, the pressure shifts of 16 levels in Si, Ge, GaAs and InP by 19%, and the traceless dipoles of 6 defects in Si and diamond by 26%, with every clear sign right. Most of those levels' shifts are largely the band's own. No other host was checked, and so no oxide or nitride."], "members": [{"member": "F on a site of O", "HSE06": -0.2, "DD-r²SCAN": 0.2, "r²SCAN": 0.3}, {"member": "N on a site of O", "HSE06": -0.9, "DD-r²SCAN": -0.7, "r²SCAN": -0.3}], "agreement": {"margin": 0.7, "all methods": {"on_each_member's_sign": {"agree": 0, "disagree": 0, "too_close_to_tell": 2}, "on_each_pair's_order": {"agree": 0, "disagree": 0, "too_close_to_tell": 1}}, "DD-r²SCAN against HSE06": {"on_each_member's_sign": {"agree": 0, "disagree": 0, "too_close_to_tell": 2}, "on_each_pair's_order": {"agree": 0, "disagree": 0, "too_close_to_tell": 1}, "mean_difference": 0.3, "mean_absolute_difference_as_percent_of_the_mean_size": null, "mean_absolute_difference_in_changes_between_members_as_percent_of_their_mean_size": null}, "r²SCAN against HSE06": {"on_each_member's_sign": {"agree": 0, "disagree": 0, "too_close_to_tell": 2}, "on_each_pair's_order": {"agree": 0, "disagree": 0, "too_close_to_tell": 1}, "mean_difference": 0.55, "mean_absolute_difference_as_percent_of_the_mean_size": null, "mean_absolute_difference_in_changes_between_members_as_percent_of_their_mean_size": null}}}]}